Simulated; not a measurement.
{"formula": "EuAtCl", "space_group": "Pnma", "property": "effective masses", "method": {"name": "r²SCAN+rVV10 without spin–orbit coupling or phonons, as the bare bands' conductivity masses, averaged over each edge's carriers at 300 K", "program": "The DFT code and BoltzTraP2 26.3.1", "known_error": "Our tests don't cover masses that fail their checks, or that are from a gap under 0.1 eV."}, "notes": ["Carrier masses, by BoltzTraP2 on the DFT code's bands in r²SCAN+rVV10 without spin–orbit coupling, whose gap is 1.19 eV. They are averaged over the carriers in all of a band edge's valleys at 300 K, with one relaxation time. The figures in these notes are only a guide, and aren't given as values.", "Values are capped at 50 mₑ. A heavier mass is only rough, and the interpolation's noise can make it far too light.", "r²SCAN+rVV10 puts europium's filled 4f states too high, so the holes here may be theirs where a real crystal's aren't.", "The remaining notes are on the crystal's structure and ground state.", "Nearly all the compounds of At from which the hull is built are copies of like elements' compounds, so a missing competing phase is likelier than usual.", "r²SCAN can make the volume of a compound of divalent Eu 5% too small. Spin–orbit coupling, left out unless a result names it, is strong in At. In our r²SCAN tests it raised four astatides' formation energies by 0.2 eV per At atom, lowered KAtF₄'s by as much, and narrowed the astatides' gaps by up to 0.9 eV.", "r²SCAN puts europium's filled 4f states too high, so the real gap may be much wider than r²SCAN's.", "The ground state's two gaps alone don't show whether spin–orbit coupling has inverted the bands.", "With spin–orbit coupling a gap in r²SCAN+rVV10 is usually too narrow, unless the bands are inverted, so it needn't be nearer the real one than the gap without.", "r²SCAN+rVV10 can choose the wrong magnetic order, or give one to a crystal that really has none."], "caution": "Some of these results are doubtful; see the notes after them.", "values": {"electron_mass_mₑ": null, "hole_mass_mₑ": null}, "structure": {"cell": {"a": 8.271, "b": 4.696, "c": 9.632}, "sites": [["Eu", "4c", 0.2094, 0.25, 0.1171], ["At", "4c", 0.4754, 0.25, 0.8309], ["Cl", "4c", 0.3569, 0.25, 0.4376]], "relaxed_in": "r²SCAN+rVV10", "starting_structure": "a guess, made by putting other elements into another crystal's structure, with its cell estimated from like compounds, by learned potentials and a fit to DFT's volumes"}, "ground_state": {"method": "r²SCAN+rVV10", "program": "dft", "energy_above_hull_meV_per_atom": 0, "magnetic_order": "ferromagnetic"}, "notes_on_the_results": {"notes": ["Electrons, whose edge lies at Γ: 0.43 mₑ along b, 0.55 along a and 0.59 along c, with a harmonic mean of 0.52. Their density-of-states mass, that of one band with both spins which would hold as many carriers as all their valleys do, is 0.32 mₑ. At the edge's own wavevector, the next band of its spin lies 0.47 eV higher. Among the states within 0.1 eV of the edge, that vertical distance falls to about 0.41 eV. The other spin's edge lies about 0.44 eV higher.", "Holes, whose edge lies at Γ: 210 mₑ along b, 380 along a and 450 along c, with a harmonic mean of 310. Their density-of-states mass, that of one band with both spins which would hold as many carriers as all their valleys do, is 48.7 mₑ. At the edge's own wavevector, the next band of its spin lies 0.02 eV lower. Among the states within 0.1 eV of the edge, that vertical distance falls to zero. The other spin's edge lies about 2.24 eV lower.", "These masses aren't settled, since they fail our usual checks: the holes' interpolated slopes are too far from the calculated ones."]}, "run_times": {"this_property": ["r²SCAN+rVV10 single point with band energies, 9 runs (12 atoms, 112 k-points, spin-polarised): from 34 s (bands at 25 k-points) to 3.5 min (bands at 320 k-points) on 16 vCPUs, summing to 17 min.", "BoltzTraP2, band interpolation and Boltzmann transport (12 atoms, 31 bands, 191 irreducible k-points): 17 s on 4 vCPUs (AMD EPYC).", "Together these used 4.6 vCPU-hours."]}}